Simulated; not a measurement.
{"series": "Thermal ALD on Mo(110) from Mo(CO)6", "what_changes": "the co-reactant", "about": "These values are gathered from the members' own records, and the series may have further members that aren't given here. A pair of members is compared in the methods that have both. The methods disagree on it if two put it in opposite orders, each by more than any stated margin, and it's otherwise too close to tell if one is within that margin. Signs are counted likewise. A percentage is null where the mean size is within the margin. Agreement between methods doesn't show that they're right.", "quantities": [{"quantity": "the lowest temperature at which the film grows, limited or not, in K", "methods_and_checks": ["Our own mean-field simulations of thermal ALD on one face of the film, every 25 °C from 50 to 650 °C, with rate constants from plane-wave DFT: rev-vdW-DF2's structures and vibrations, and each functional's single points. Doses are 10 Pa of the precursor for 2 s and 100 Pa of each co-reactant for 10 s. optB88-vdW is close kin to rev-vdW-DF2, and RPBE has no dispersion, which can give a molecule a false barrier to landing. The model has only the film's own surface and buries free carbon only where a quantity says so, so it can miss the decomposition that ends a real window. It assumes that by-products never return, so that an uphill cycle can run, that a dose of Si or B limits itself, and that just one layer of a compound film can react in a cycle, and mixes freely. It also assumes that H and a co-reactant's own species don't crowd the precursor's, though in DFT's layers they do. Many windows rest on that, so a note gives rev-vdW-DF2's value with shared crowding where it differs. Each cycle has its own list of steps, whose choice can change a carbon-bearing precursor's growth hundreds of times, and decide whether there is any. A full layer can jam, since a step's products need their whole size in it, which can give a false lack of growth. Growth can be very sensitive to those sizes: making one residue 7% smaller cut one cycle's a hundredfold, and giving fragments that differ only in H their own sizes, in place of one, moved some onsets by over 200 K, in several functionals alike. Growth counts as the film's where it's near its composition, the precursor doesn't go on depositing with its residues, and no one foreign solid stays favoured, with over one atom a nm² of its foreign elements on the face, through all the doses (in unlimited growth, the precursor's) of the last cycle, or of most of the last ones where they swing. One usually is after some dose, so a real film may be impure. Growth doesn't count as self-limited where a longer dose of the precursor, or of a co-reactant with Al or Zn, was found to raise the deposit steeply, to several layers. All four functionals put every checked deposition from a halide, a carbonyl or RuO4 too far uphill, by about half of its enthalpy's mean size, so a lack of growth, or etching, may be false even where they agree. This model missed our pass mark against published processes (70% of each outcome right, and temperatures within 50 K, better than guessing their median and 75% in order). So did an earlier version, whose cases guided its changes. It ran at its own doses, on flat faces, and is fitted to no case, but wasn't built blind to any. Growth counted, self-limited or not, at any temperature that the paper tried, unless one foreign solid stayed favoured. The figures are rev-vdW-DF2's. Its new cases are too few for a pass. Of 6 processes that grew the metal, it grew it in 3, but all of those are just old cases with one more dose. In 6 that grew an oxide or a nitride, it grew no metal, but nothing else either. For 7 precursors, its temperatures of decomposition were a mean 219 K from the published ones (42% of the absolute temperature; +162 K with its sign), or 120 K (23%; +40 K) if their carbon can become graphite, against 85 K for guessing their median. Many of the published ones are only upper bounds, and one is disputed. On the old cases, which are no test of the changes, it grew the metal in 19 of the 24 that did (RPBE in 4, and rev-vdW-DF2 in 2 if every adsorbate crowds every other), and wrongly in 3 of the 11 that didn't. It was off by 78 K (16%; +58 K) in 18 lowest reported temperatures of growth, against 47 K for guessing, and by 267 K (50%; +255 K) in 8 of decomposition, or 126 K (24%; +37 K) with graphite, against 86 K. Temperatures outside 50 to 650 °C count as those ends, and without graphite 9 of the 15 precursors didn't decompose below 650 °C. Most of the processes that grew the metal burn the ligands of Ru, Rh or Ir, and none confirms the model's growth from a chloride, or of a silicide or an aluminide. The model also missed our pass mark on published processes for Co, Cu, Ni, Pt, W and four nitrides, with no silicide or aluminide among them. They were listed beforehand, but the model was then changed after runs on closely related cycles, and a few weren't calculated. In rev-vdW-DF2 it grew the metal in 13 of 15 that did (7 if every adsorbate crowds every other, and 4 in RPBE), though two of those were only a Cu precursor's own decomposition. The count stayed at 13 until more of nitrogen's steps were added, which made it 14, but that came after these results had been seen, so the gain is no test. It grew the metal in just 2 of 12 more that had been set aside as poorer tests. It grew a conducting nitride in 2 of 10 that did, and only from 450 °C. Of 28 that gave an oxide, another nitride or nothing, it wrongly grew the conductor in 11 (4 with that crowding), and nothing in 14. With O₂ or O₃ as the only co-reactant, all 12 processes of Co, Cu, Ni and W really gave oxides, but it gave the metal in 7. It was off by a mean 122 K (23% of the absolute temperature; +89 K with its sign) in 11 lowest reported temperatures of growth, most of all on the nitrides, against 79 K for guessing their median. In 11 temperatures of decomposition, many only bounds and none on Cu or Ni, it was off by 264 K (51%; +264 K), or 135 K (26%; +84 K) with graphite, against 66 K. Those figures count as 650 °C the 2 that didn't grow below that, and the 7 that didn't decompose (1 with graphite)."], "members": [{"member": "(CH3)2NNH2", "note": "None up to 923 K in rev-vdW-DF2, r²SCAN+rVV10, optB88-vdW and RPBE. The cycles already deposit from 398 K in rev-vdW-DF2 (solid C), 423 K in r²SCAN+rVV10 (solid C), 398 K in optB88-vdW (solid C) and 323 K in RPBE (solid C), and only the favouring of that solid keeps this from counting. How much of it would form wasn't calculated. The precursor's carbon has no sink in the model's main runs, so any that stays shuts the face, and limits the growth by assumption. A lack of deposition by the precursor alone, or a window's upper end, is therefore no sign that it's stable. In the other limit, if its carbon can also become graphite with no barrier, which may be too easy, the precursor alone first goes on depositing at 125 °C in rev-vdW-DF2. Only bare C atoms and chains become graphite, so any other fragments can jam the face, and delay that by over 100 K. Near or below the simulated amounts of N*, DFT's layers rebuild the face or react, so their saturation is unsure, and a real face may go on reacting."}, {"member": "(CH3)3CNH2", "note": "None up to 923 K in rev-vdW-DF2, r²SCAN+rVV10, optB88-vdW and RPBE. The cycles already deposit from 398 K in rev-vdW-DF2 (solid C), 423 K in r²SCAN+rVV10 (solid C), 398 K in optB88-vdW (solid C) and 323 K in RPBE (solid C), and only the favouring of that solid keeps this from counting. How much of it would form wasn't calculated. The precursor's carbon has no sink in the model's main runs, so any that stays shuts the face, and limits the growth by assumption. A lack of deposition by the precursor alone, or a window's upper end, is therefore no sign that it's stable. In the other limit, if its carbon can also become graphite with no barrier, which may be too easy, the precursor alone first goes on depositing at 125 °C in rev-vdW-DF2. Only bare C atoms and chains become graphite, so any other fragments can jam the face, and delay that by over 100 K."}, {"member": "CH3CH(CH3)OH", "note": "None up to 923 K in rev-vdW-DF2, r²SCAN+rVV10, optB88-vdW and RPBE. The cycles already deposit from 398 K in rev-vdW-DF2 (solid C), 423 K in r²SCAN+rVV10 (solid C), 373 K in optB88-vdW (solid C) and 323 K in RPBE (solid C), and only the favouring of that solid keeps this from counting. How much of it would form wasn't calculated. The precursor's carbon has no sink in the model's main runs, so any that stays shuts the face, and limits the growth by assumption. A lack of deposition by the precursor alone, or a window's upper end, is therefore no sign that it's stable. In the other limit, if its carbon can also become graphite with no barrier, which may be too easy, the precursor alone first goes on depositing at 125 °C in rev-vdW-DF2. Only bare C atoms and chains become graphite, so any other fragments can jam the face, and delay that by over 100 K. Near or below the simulated amounts of O*, DFT's layers rebuild the face or react, so their saturation is unsure, and a real face may go on reacting."}, {"member": "CH3CH2I and then H2", "note": "None up to 923 K in rev-vdW-DF2, r²SCAN+rVV10, optB88-vdW and RPBE. The cycles already deposit from 423 K in rev-vdW-DF2 (solid C), 473 K in r²SCAN+rVV10 (solid C), 398 K in optB88-vdW (solid C) and 323 K in RPBE (solid C), and only the favouring of that solid keeps this from counting. How much of it would form wasn't calculated. The precursor's carbon has no sink in the model's main runs, so any that stays shuts the face, and limits the growth by assumption. A lack of deposition by the precursor alone, or a window's upper end, is therefore no sign that it's stable. In the other limit, if its carbon can also become graphite with no barrier, which may be too easy, the precursor alone first goes on depositing at 125 °C in rev-vdW-DF2. Only bare C atoms and chains become graphite, so any other fragments can jam the face, and delay that by over 100 K."}, {"member": "CH3CH2OH", "note": "None up to 923 K in rev-vdW-DF2, r²SCAN+rVV10, optB88-vdW and RPBE. The cycles already deposit from 423 K in rev-vdW-DF2 (solid C), 473 K in r²SCAN+rVV10 (solid C), 423 K in optB88-vdW (solid C) and 323 K in RPBE (solid C), and only the favouring of that solid keeps this from counting. How much of it would form wasn't calculated. The precursor's carbon has no sink in the model's main runs, so any that stays shuts the face, and limits the growth by assumption. A lack of deposition by the precursor alone, or a window's upper end, is therefore no sign that it's stable. In the other limit, if its carbon can also become graphite with no barrier, which may be too easy, the precursor alone first goes on depositing at 125 °C in rev-vdW-DF2. Only bare C atoms and chains become graphite, so any other fragments can jam the face, and delay that by over 100 K. Near or below the simulated amounts of O*, DFT's layers rebuild the face or react, so their saturation is unsure, and a real face may go on reacting."}, {"member": "CH3OH", "note": "None up to 923 K in rev-vdW-DF2, r²SCAN+rVV10, optB88-vdW and RPBE. The cycles already deposit from 398 K in rev-vdW-DF2 (solid C), 448 K in r²SCAN+rVV10 (solid C), 398 K in optB88-vdW (solid C) and 323 K in RPBE (solid C), and only the favouring of that solid keeps this from counting. How much of it would form wasn't calculated. The precursor's carbon has no sink in the model's main runs, so any that stays shuts the face, and limits the growth by assumption. A lack of deposition by the precursor alone, or a window's upper end, is therefore no sign that it's stable. In the other limit, if its carbon can also become graphite with no barrier, which may be too easy, the precursor alone first goes on depositing at 125 °C in rev-vdW-DF2. Only bare C atoms and chains become graphite, so any other fragments can jam the face, and delay that by over 100 K. Near or below the simulated amounts of C* and O*, DFT's layers rebuild the face or react, so their saturation is unsure, and a real face may go on reacting."}, {"member": "H2", "note": "None up to 923 K in rev-vdW-DF2, r²SCAN+rVV10, optB88-vdW and RPBE. The cycles already deposit from 423 K in rev-vdW-DF2 (solid C), 473 K in r²SCAN+rVV10 (solid C), 398 K in optB88-vdW (solid C) and 323 K in RPBE (solid C), and only the favouring of that solid keeps this from counting. How much of it would form wasn't calculated. The precursor's carbon has no sink in the model's main runs, so any that stays shuts the face, and limits the growth by assumption. A lack of deposition by the precursor alone, or a window's upper end, is therefore no sign that it's stable. In the other limit, if its carbon can also become graphite with no barrier, which may be too easy, the precursor alone first goes on depositing at 125 °C in rev-vdW-DF2. Only bare C atoms and chains become graphite, so any other fragments can jam the face, and delay that by over 100 K."}, {"member": "H2O", "note": "None up to 923 K in rev-vdW-DF2, r²SCAN+rVV10, optB88-vdW and RPBE. The cycles already deposit from 398 K in rev-vdW-DF2 (solid C), 423 K in r²SCAN+rVV10 (solid C), 373 K in optB88-vdW (solid C) and 323 K in RPBE (solid C), and only the favouring of that solid keeps this from counting. How much of it would form wasn't calculated. The precursor's carbon has no sink in the model's main runs, so any that stays shuts the face, and limits the growth by assumption. A lack of deposition by the precursor alone, or a window's upper end, is therefore no sign that it's stable. In the other limit, if its carbon can also become graphite with no barrier, which may be too easy, the precursor alone first goes on depositing at 125 °C in rev-vdW-DF2. Only bare C atoms and chains become graphite, so any other fragments can jam the face, and delay that by over 100 K. Near or below the simulated amounts of O*, DFT's layers rebuild the face or react, so their saturation is unsure, and a real face may go on reacting."}, {"member": "H2O2", "note": "None up to 923 K in rev-vdW-DF2, r²SCAN+rVV10, optB88-vdW and RPBE. The cycles already deposit from 323 K in rev-vdW-DF2 (solid MoO2), 323 K in r²SCAN+rVV10 (solid MoO2), 323 K in optB88-vdW (solid MoO2) and 323 K in RPBE (solid Mo4O11), and only the favouring of that solid keeps this from counting. How much of it would form wasn't calculated. The precursor's carbon has no sink in the model's main runs, so any that stays shuts the face, and limits the growth by assumption. A lack of deposition by the precursor alone, or a window's upper end, is therefore no sign that it's stable. In the other limit, if its carbon can also become graphite with no barrier, which may be too easy, the precursor alone first goes on depositing at 125 °C in rev-vdW-DF2. Only bare C atoms and chains become graphite, so any other fragments can jam the face, and delay that by over 100 K. Near or below the simulated amounts of O*, DFT's layers rebuild the face or react, so their saturation is unsure, and a real face may go on reacting."}, {"member": "HCHO", "note": "None up to 923 K in rev-vdW-DF2, r²SCAN+rVV10, optB88-vdW and RPBE. The cycles already deposit from 598 K in rev-vdW-DF2 (solid C), 698 K in r²SCAN+rVV10 (solid C), 598 K in optB88-vdW (solid C) and 723 K in RPBE (solid C), and only the favouring of that solid keeps this from counting. How much of it would form wasn't calculated. The precursor's carbon has no sink in the model's main runs, so any that stays shuts the face, and limits the growth by assumption. A lack of deposition by the precursor alone, or a window's upper end, is therefore no sign that it's stable. In the other limit, if its carbon can also become graphite with no barrier, which may be too easy, the precursor alone first goes on depositing at 125 °C in rev-vdW-DF2. Only bare C atoms and chains become graphite, so any other fragments can jam the face, and delay that by over 100 K. In rev-vdW-DF2, r²SCAN+rVV10 and optB88-vdW the equations couldn't be integrated at some temperatures up to 400 °C, which count as giving no growth. Near or below the simulated amounts of O*, DFT's layers rebuild the face or react, so their saturation is unsure, and a real face may go on reacting."}, {"member": "HCOOH", "note": "None up to 923 K in rev-vdW-DF2, r²SCAN+rVV10, optB88-vdW and RPBE. With shared crowding, 673 K. The cycles already deposit from 398 K in rev-vdW-DF2 (solid C), 423 K in r²SCAN+rVV10 (solid C), 373 K in optB88-vdW (solid C) and 323 K in RPBE (solid C), and only the favouring of that solid keeps this from counting. How much of it would form wasn't calculated. The precursor's carbon has no sink in the model's main runs, so any that stays shuts the face, and limits the growth by assumption. A lack of deposition by the precursor alone, or a window's upper end, is therefore no sign that it's stable. In the other limit, if its carbon can also become graphite with no barrier, which may be too easy, the precursor alone first goes on depositing at 125 °C in rev-vdW-DF2. Only bare C atoms and chains become graphite, so any other fragments can jam the face, and delay that by over 100 K. Near or below the simulated amounts of O*, DFT's layers rebuild the face or react, so their saturation is unsure, and a real face may go on reacting."}, {"member": "HI and then H2", "note": "None up to 923 K in rev-vdW-DF2, r²SCAN+rVV10, optB88-vdW and RPBE. The cycles already deposit from 423 K in rev-vdW-DF2 (solid C), 473 K in r²SCAN+rVV10 (solid C), 398 K in optB88-vdW (solid C) and 323 K in RPBE (solid C), and only the favouring of that solid keeps this from counting. How much of it would form wasn't calculated. The precursor's carbon has no sink in the model's main runs, so any that stays shuts the face, and limits the growth by assumption. A lack of deposition by the precursor alone, or a window's upper end, is therefore no sign that it's stable. In the other limit, if its carbon can also become graphite with no barrier, which may be too easy, the precursor alone first goes on depositing at 125 °C in rev-vdW-DF2. Only bare C atoms and chains become graphite, so any other fragments can jam the face, and delay that by over 100 K."}, {"member": "N2H4", "note": "With shared crowding, none. The cycles already deposit from 398 K in rev-vdW-DF2 (solid C), 423 K in r²SCAN+rVV10 (solid C), 398 K in optB88-vdW (solid C) and 323 K in RPBE (solid C), and only the favouring of that solid keeps this from counting. How much of it would form wasn't calculated. The precursor's carbon has no sink in the model's main runs, so any that stays shuts the face, and limits the growth by assumption. A lack of deposition by the precursor alone, or a window's upper end, is therefore no sign that it's stable. In the other limit, if its carbon can also become graphite with no barrier, which may be too easy, the precursor alone first goes on depositing at 125 °C in rev-vdW-DF2. Only bare C atoms and chains become graphite, so any other fragments can jam the face, and delay that by over 100 K. Near or below the simulated amounts of NH*, N* and O*, DFT's layers rebuild the face or react, so their saturation is unsure, and a real face may go on reacting.", "rev-vdW-DF2": 748.0, "r²SCAN+rVV10": 773.0, "optB88-vdW": 748.0, "RPBE": 773.0}, {"member": "N2O", "note": "None up to 923 K in rev-vdW-DF2, r²SCAN+rVV10, optB88-vdW and RPBE. The cycles already deposit from 323 K in rev-vdW-DF2 (solid MoO2), 323 K in r²SCAN+rVV10 (solid MoO2), 323 K in optB88-vdW (solid MoO2) and 323 K in RPBE (solid Mo4O11), and only the favouring of that solid keeps this from counting. How much of it would form wasn't calculated. The precursor's carbon has no sink in the model's main runs, so any that stays shuts the face, and limits the growth by assumption. A lack of deposition by the precursor alone, or a window's upper end, is therefore no sign that it's stable. In the other limit, if its carbon can also become graphite with no barrier, which may be too easy, the precursor alone first goes on depositing at 125 °C in rev-vdW-DF2. Only bare C atoms and chains become graphite, so any other fragments can jam the face, and delay that by over 100 K. Near or below the simulated amounts of O*, DFT's layers rebuild the face or react, so their saturation is unsure, and a real face may go on reacting."}, {"member": "NH3", "note": "None up to 923 K in rev-vdW-DF2, optB88-vdW and RPBE. The cycles already deposit from 398 K in rev-vdW-DF2 (solid C), 423 K in r²SCAN+rVV10 (solid C), 398 K in optB88-vdW (solid C) and 323 K in RPBE (solid C), and only the favouring of that solid keeps this from counting. How much of it would form wasn't calculated. The precursor's carbon has no sink in the model's main runs, so any that stays shuts the face, and limits the growth by assumption. A lack of deposition by the precursor alone, or a window's upper end, is therefore no sign that it's stable. In the other limit, if its carbon can also become graphite with no barrier, which may be too easy, the precursor alone first goes on depositing at 125 °C in rev-vdW-DF2. Only bare C atoms and chains become graphite, so any other fragments can jam the face, and delay that by over 100 K. Near or below the simulated amounts of O*, DFT's layers rebuild the face or react, so their saturation is unsure, and a real face may go on reacting.", "r²SCAN+rVV10": 773.0}, {"member": "NH3 and then H2", "note": "With shared crowding, none. The cycles already deposit from 423 K in rev-vdW-DF2 (solid C), 473 K in r²SCAN+rVV10 (solid C), 398 K in optB88-vdW (solid C) and 323 K in RPBE (solid C), and only the favouring of that solid keeps this from counting. How much of it would form wasn't calculated. The precursor's carbon has no sink in the model's main runs, so any that stays shuts the face, and limits the growth by assumption. A lack of deposition by the precursor alone, or a window's upper end, is therefore no sign that it's stable. In the other limit, if its carbon can also become graphite with no barrier, which may be too easy, the precursor alone first goes on depositing at 125 °C in rev-vdW-DF2. Only bare C atoms and chains become graphite, so any other fragments can jam the face, and delay that by over 100 K. Near or below the simulated amounts of O*, DFT's layers rebuild the face or react, so their saturation is unsure, and a real face may go on reacting.", "rev-vdW-DF2": 723.0, "r²SCAN+rVV10": 748.0, "optB88-vdW": 723.0, "RPBE": 648.0}, {"member": "O2", "note": "None up to 923 K in rev-vdW-DF2, r²SCAN+rVV10, optB88-vdW and RPBE. The cycles already deposit from 323 K in rev-vdW-DF2 (solid MoO2), 323 K in r²SCAN+rVV10 (solid MoO2), 323 K in optB88-vdW (solid MoO2) and 323 K in RPBE (solid Mo4O11), and only the favouring of that solid keeps this from counting. How much of it would form wasn't calculated. With O2 or O3 alone, all 12 checked published processes of Co, Cu, Ni and W gave oxides, which can't grow in these cycles, so the growth of metallic Mo is probably false. The precursor's carbon has no sink in the model's main runs, so any that stays shuts the face, and limits the growth by assumption. A lack of deposition by the precursor alone, or a window's upper end, is therefore no sign that it's stable. In the other limit, if its carbon can also become graphite with no barrier, which may be too easy, the precursor alone first goes on depositing at 125 °C in rev-vdW-DF2. Only bare C atoms and chains become graphite, so any other fragments can jam the face, and delay that by over 100 K. Near or below the simulated amounts of O*, DFT's layers rebuild the face or react, so their saturation is unsure, and a real face may go on reacting."}, {"member": "O2 and then CH3OH", "note": "None up to 923 K in r²SCAN+rVV10, optB88-vdW and RPBE. With shared crowding, none. The cycles already deposit from 323 K in rev-vdW-DF2 (solid MoO2), 323 K in r²SCAN+rVV10 (solid MoO2), 323 K in optB88-vdW (solid MoO2) and 323 K in RPBE (solid Mo4O11), and only the favouring of that solid keeps this from counting. How much of it would form wasn't calculated. At 125 °C rev-vdW-DF2 favours solid C after Mo(CO)6, by 0.61 eV an atom; and MoO2 after O2, by 1.74 eV an atom; and MoC after CH3OH, by 0.22 eV an atom. The model keeps such atoms on top, for another dose to remove, so a real film may be less pure, or that solid. The precursor's carbon has no sink in the model's main runs, so any that stays shuts the face, and limits the growth by assumption. A lack of deposition by the precursor alone, or a window's upper end, is therefore no sign that it's stable. In the other limit, if its carbon can also become graphite with no barrier, which may be too easy, the precursor alone first goes on depositing at 125 °C in rev-vdW-DF2. Only bare C atoms and chains become graphite, so any other fragments can jam the face, and delay that by over 100 K. Near or below the simulated amounts of O*, DFT's layers rebuild the face or react, so their saturation is unsure, and a real face may go on reacting.", "rev-vdW-DF2": 373.0}, {"member": "O2 and then H2", "note": "None up to 923 K in rev-vdW-DF2, r²SCAN+rVV10, optB88-vdW and RPBE. The cycles already deposit from 323 K in rev-vdW-DF2 (solid MoO2), 323 K in r²SCAN+rVV10 (solid MoO2), 323 K in optB88-vdW (solid MoO2) and 323 K in RPBE (solid Mo4O11), and only the favouring of that solid keeps this from counting. How much of it would form wasn't calculated. The precursor's carbon has no sink in the model's main runs, so any that stays shuts the face, and limits the growth by assumption. A lack of deposition by the precursor alone, or a window's upper end, is therefore no sign that it's stable. In the other limit, if its carbon can also become graphite with no barrier, which may be too easy, the precursor alone first goes on depositing at 125 °C in rev-vdW-DF2. Only bare C atoms and chains become graphite, so any other fragments can jam the face, and delay that by over 100 K. Near or below the simulated amounts of O*, DFT's layers rebuild the face or react, so their saturation is unsure, and a real face may go on reacting."}, {"member": "O2 and then NH3", "note": "None up to 923 K in rev-vdW-DF2, r²SCAN+rVV10, optB88-vdW and RPBE. The cycles already deposit from 323 K in rev-vdW-DF2 (solid MoO2), 323 K in r²SCAN+rVV10 (solid MoO2), 323 K in optB88-vdW (solid MoO2) and 323 K in RPBE (solid Mo4O11), and only the favouring of that solid keeps this from counting. How much of it would form wasn't calculated. The precursor's carbon has no sink in the model's main runs, so any that stays shuts the face, and limits the growth by assumption. A lack of deposition by the precursor alone, or a window's upper end, is therefore no sign that it's stable. In the other limit, if its carbon can also become graphite with no barrier, which may be too easy, the precursor alone first goes on depositing at 125 °C in rev-vdW-DF2. Only bare C atoms and chains become graphite, so any other fragments can jam the face, and delay that by over 100 K. Near or below the simulated amounts of O*, DFT's layers rebuild the face or react, so their saturation is unsure, and a real face may go on reacting."}, {"member": "O3", "note": "None up to 923 K in rev-vdW-DF2, r²SCAN+rVV10, optB88-vdW and RPBE. The cycles already deposit from 323 K in rev-vdW-DF2 (solid MoO2), 323 K in r²SCAN+rVV10 (solid MoO2), 323 K in optB88-vdW (solid MoO2) and 323 K in RPBE (solid Mo4O11), and only the favouring of that solid keeps this from counting. How much of it would form wasn't calculated. With O2 or O3 alone, all 12 checked published processes of Co, Cu, Ni and W gave oxides, which can't grow in these cycles, so the growth of metallic Mo is probably false. The precursor's carbon has no sink in the model's main runs, so any that stays shuts the face, and limits the growth by assumption. A lack of deposition by the precursor alone, or a window's upper end, is therefore no sign that it's stable. In the other limit, if its carbon can also become graphite with no barrier, which may be too easy, the precursor alone first goes on depositing at 125 °C in rev-vdW-DF2. Only bare C atoms and chains become graphite, so any other fragments can jam the face, and delay that by over 100 K. Near or below the simulated amounts of O*, DFT's layers rebuild the face or react, so their saturation is unsure, and a real face may go on reacting."}, {"member": "O3 and then H2", "note": "None up to 923 K in rev-vdW-DF2, r²SCAN+rVV10, optB88-vdW and RPBE. The cycles already deposit from 323 K in rev-vdW-DF2 (solid MoO2), 323 K in r²SCAN+rVV10 (solid MoO2), 323 K in optB88-vdW (solid MoO2) and 323 K in RPBE (solid Mo4O11), and only the favouring of that solid keeps this from counting. How much of it would form wasn't calculated. The precursor's carbon has no sink in the model's main runs, so any that stays shuts the face, and limits the growth by assumption. A lack of deposition by the precursor alone, or a window's upper end, is therefore no sign that it's stable. In the other limit, if its carbon can also become graphite with no barrier, which may be too easy, the precursor alone first goes on depositing at 125 °C in rev-vdW-DF2. Only bare C atoms and chains become graphite, so any other fragments can jam the face, and delay that by over 100 K. Near or below the simulated amounts of O*, DFT's layers rebuild the face or react, so their saturation is unsure, and a real face may go on reacting."}, {"member": "chd", "note": "None up to 923 K in rev-vdW-DF2, r²SCAN+rVV10, optB88-vdW and RPBE. The cycles already deposit from 598 K in rev-vdW-DF2 (solid C), 698 K in r²SCAN+rVV10 (solid C), 398 K in optB88-vdW (solid C) and 323 K in RPBE (solid C), and only the favouring of that solid keeps this from counting. How much of it would form wasn't calculated. The precursor's carbon has no sink in the model's main runs, so any that stays shuts the face, and limits the growth by assumption. A lack of deposition by the precursor alone, or a window's upper end, is therefore no sign that it's stable. In the other limit, if its carbon can also become graphite with no barrier, which may be too easy, the precursor alone first goes on depositing at 125 °C in rev-vdW-DF2. Only bare C atoms and chains become graphite, so any other fragments can jam the face, and delay that by over 100 K. At 300 °C in rev-vdW-DF2; 350 °C in r²SCAN+rVV10, where no growth is given, Mo starts to deposit within 200 more cycles, though perhaps not as the pure film. A functional was run so long at one temperature at most, so growth may start late at others too."}], "agreement": {"margin": 25.0, "all methods but RPBE": {"on_each_member's_sign": {"agree": 2, "disagree": 0}, "on_each_pair's_order": {"agree": 0, "disagree": 0, "too_close_to_tell": 1}}, "all methods": {"on_each_member's_sign": {"agree": 2, "disagree": 0}, "on_each_pair's_order": {"agree": 0, "disagree": 0, "too_close_to_tell": 1}}, "r²SCAN+rVV10 against rev-vdW-DF2": {"on_each_member's_sign": {"agree": 2, "disagree": 0}, "on_each_pair's_order": {"agree": 0, "disagree": 0, "too_close_to_tell": 1}, "mean_difference": 25.0, "mean_absolute_difference_as_percent_of_the_mean_size": 3.4, "mean_absolute_difference_in_changes_between_members_as_percent_of_their_mean_size": null}, "optB88-vdW against rev-vdW-DF2": {"on_each_member's_sign": {"agree": 2, "disagree": 0}, "on_each_pair's_order": {"agree": 0, "disagree": 0, "too_close_to_tell": 1}, "mean_difference": 0.0, "mean_absolute_difference_as_percent_of_the_mean_size": 0.0, "mean_absolute_difference_in_changes_between_members_as_percent_of_their_mean_size": null}, "RPBE against rev-vdW-DF2": {"on_each_member's_sign": {"agree": 2, "disagree": 0}, "on_each_pair's_order": {"agree": 0, "disagree": 0, "too_close_to_tell": 1}, "mean_difference": -25.0, "mean_absolute_difference_as_percent_of_the_mean_size": 6.8, "mean_absolute_difference_in_changes_between_members_as_percent_of_their_mean_size": null}}}, {"quantity": "the width of the film's window of self-limited growth up to 400 °C, in K (25 for each temperature in it)", "methods_and_checks": ["Our own mean-field simulations of thermal ALD on one face of the film, every 25 °C from 50 to 650 °C, with rate constants from plane-wave DFT: rev-vdW-DF2's structures and vibrations, and each functional's single points. Doses are 10 Pa of the precursor for 2 s and 100 Pa of each co-reactant for 10 s. optB88-vdW is close kin to rev-vdW-DF2, and RPBE has no dispersion, which can give a molecule a false barrier to landing. The model has only the film's own surface and buries free carbon only where a quantity says so, so it can miss the decomposition that ends a real window. It assumes that by-products never return, so that an uphill cycle can run, that a dose of Si or B limits itself, and that just one layer of a compound film can react in a cycle, and mixes freely. It also assumes that H and a co-reactant's own species don't crowd the precursor's, though in DFT's layers they do. Many windows rest on that, so a note gives rev-vdW-DF2's value with shared crowding where it differs. Each cycle has its own list of steps, whose choice can change a carbon-bearing precursor's growth hundreds of times, and decide whether there is any. A full layer can jam, since a step's products need their whole size in it, which can give a false lack of growth. Growth can be very sensitive to those sizes: making one residue 7% smaller cut one cycle's a hundredfold, and giving fragments that differ only in H their own sizes, in place of one, moved some onsets by over 200 K, in several functionals alike. Growth counts as the film's where it's near its composition, the precursor doesn't go on depositing with its residues, and no one foreign solid stays favoured, with over one atom a nm² of its foreign elements on the face, through all the doses (in unlimited growth, the precursor's) of the last cycle, or of most of the last ones where they swing. One usually is after some dose, so a real film may be impure. Growth doesn't count as self-limited where a longer dose of the precursor, or of a co-reactant with Al or Zn, was found to raise the deposit steeply, to several layers. All four functionals put every checked deposition from a halide, a carbonyl or RuO4 too far uphill, by about half of its enthalpy's mean size, so a lack of growth, or etching, may be false even where they agree. This model missed our pass mark against published processes (70% of each outcome right, and temperatures within 50 K, better than guessing their median and 75% in order). So did an earlier version, whose cases guided its changes. It ran at its own doses, on flat faces, and is fitted to no case, but wasn't built blind to any. Growth counted, self-limited or not, at any temperature that the paper tried, unless one foreign solid stayed favoured. The figures are rev-vdW-DF2's. Its new cases are too few for a pass. Of 6 processes that grew the metal, it grew it in 3, but all of those are just old cases with one more dose. In 6 that grew an oxide or a nitride, it grew no metal, but nothing else either. For 7 precursors, its temperatures of decomposition were a mean 219 K from the published ones (42% of the absolute temperature; +162 K with its sign), or 120 K (23%; +40 K) if their carbon can become graphite, against 85 K for guessing their median. Many of the published ones are only upper bounds, and one is disputed. On the old cases, which are no test of the changes, it grew the metal in 19 of the 24 that did (RPBE in 4, and rev-vdW-DF2 in 2 if every adsorbate crowds every other), and wrongly in 3 of the 11 that didn't. It was off by 78 K (16%; +58 K) in 18 lowest reported temperatures of growth, against 47 K for guessing, and by 267 K (50%; +255 K) in 8 of decomposition, or 126 K (24%; +37 K) with graphite, against 86 K. Temperatures outside 50 to 650 °C count as those ends, and without graphite 9 of the 15 precursors didn't decompose below 650 °C. Most of the processes that grew the metal burn the ligands of Ru, Rh or Ir, and none confirms the model's growth from a chloride, or of a silicide or an aluminide. The model also missed our pass mark on published processes for Co, Cu, Ni, Pt, W and four nitrides, with no silicide or aluminide among them. They were listed beforehand, but the model was then changed after runs on closely related cycles, and a few weren't calculated. In rev-vdW-DF2 it grew the metal in 13 of 15 that did (7 if every adsorbate crowds every other, and 4 in RPBE), though two of those were only a Cu precursor's own decomposition. The count stayed at 13 until more of nitrogen's steps were added, which made it 14, but that came after these results had been seen, so the gain is no test. It grew the metal in just 2 of 12 more that had been set aside as poorer tests. It grew a conducting nitride in 2 of 10 that did, and only from 450 °C. Of 28 that gave an oxide, another nitride or nothing, it wrongly grew the conductor in 11 (4 with that crowding), and nothing in 14. With O₂ or O₃ as the only co-reactant, all 12 processes of Co, Cu, Ni and W really gave oxides, but it gave the metal in 7. It was off by a mean 122 K (23% of the absolute temperature; +89 K with its sign) in 11 lowest reported temperatures of growth, most of all on the nitrides, against 79 K for guessing their median. In 11 temperatures of decomposition, many only bounds and none on Cu or Ni, it was off by 264 K (51%; +264 K), or 135 K (26%; +84 K) with graphite, against 66 K. Those figures count as 650 °C the 2 that didn't grow below that, and the 7 that didn't decompose (1 with graphite)."], "members": [{"member": "(CH3)2NNH2", "note": "The precursor's carbon has no sink in the model's main runs, so any that stays shuts the face, and limits the growth by assumption. A lack of deposition by the precursor alone, or a window's upper end, is therefore no sign that it's stable. In the other limit, if its carbon can also become graphite with no barrier, which may be too easy, the precursor alone first goes on depositing at 125 °C in rev-vdW-DF2. Only bare C atoms and chains become graphite, so any other fragments can jam the face, and delay that by over 100 K. Near or below the simulated amounts of N*, DFT's layers rebuild the face or react, so their saturation is unsure, and a real face may go on reacting.", "rev-vdW-DF2": 0.0, "r²SCAN+rVV10": 0.0, "optB88-vdW": 0.0, "RPBE": 0.0}, {"member": "(CH3)3CNH2", "note": "The precursor's carbon has no sink in the model's main runs, so any that stays shuts the face, and limits the growth by assumption. A lack of deposition by the precursor alone, or a window's upper end, is therefore no sign that it's stable. In the other limit, if its carbon can also become graphite with no barrier, which may be too easy, the precursor alone first goes on depositing at 125 °C in rev-vdW-DF2. Only bare C atoms and chains become graphite, so any other fragments can jam the face, and delay that by over 100 K.", "rev-vdW-DF2": 0.0, "r²SCAN+rVV10": 0.0, "optB88-vdW": 0.0, "RPBE": 0.0}, {"member": "CH3CH(CH3)OH", "note": "The precursor's carbon has no sink in the model's main runs, so any that stays shuts the face, and limits the growth by assumption. A lack of deposition by the precursor alone, or a window's upper end, is therefore no sign that it's stable. In the other limit, if its carbon can also become graphite with no barrier, which may be too easy, the precursor alone first goes on depositing at 125 °C in rev-vdW-DF2. Only bare C atoms and chains become graphite, so any other fragments can jam the face, and delay that by over 100 K. Near or below the simulated amounts of O*, DFT's layers rebuild the face or react, so their saturation is unsure, and a real face may go on reacting.", "rev-vdW-DF2": 0.0, "r²SCAN+rVV10": 0.0, "optB88-vdW": 0.0, "RPBE": 0.0}, {"member": "CH3CH2I and then H2", "note": "The precursor's carbon has no sink in the model's main runs, so any that stays shuts the face, and limits the growth by assumption. A lack of deposition by the precursor alone, or a window's upper end, is therefore no sign that it's stable. In the other limit, if its carbon can also become graphite with no barrier, which may be too easy, the precursor alone first goes on depositing at 125 °C in rev-vdW-DF2. Only bare C atoms and chains become graphite, so any other fragments can jam the face, and delay that by over 100 K.", "rev-vdW-DF2": 0.0, "r²SCAN+rVV10": 0.0, "optB88-vdW": 0.0, "RPBE": 0.0}, {"member": "CH3CH2OH", "note": "The precursor's carbon has no sink in the model's main runs, so any that stays shuts the face, and limits the growth by assumption. A lack of deposition by the precursor alone, or a window's upper end, is therefore no sign that it's stable. In the other limit, if its carbon can also become graphite with no barrier, which may be too easy, the precursor alone first goes on depositing at 125 °C in rev-vdW-DF2. Only bare C atoms and chains become graphite, so any other fragments can jam the face, and delay that by over 100 K. Near or below the simulated amounts of O*, DFT's layers rebuild the face or react, so their saturation is unsure, and a real face may go on reacting.", "rev-vdW-DF2": 0.0, "r²SCAN+rVV10": 0.0, "optB88-vdW": 0.0, "RPBE": 0.0}, {"member": "CH3OH", "note": "The precursor's carbon has no sink in the model's main runs, so any that stays shuts the face, and limits the growth by assumption. A lack of deposition by the precursor alone, or a window's upper end, is therefore no sign that it's stable. In the other limit, if its carbon can also become graphite with no barrier, which may be too easy, the precursor alone first goes on depositing at 125 °C in rev-vdW-DF2. Only bare C atoms and chains become graphite, so any other fragments can jam the face, and delay that by over 100 K. Near or below the simulated amounts of C* and O*, DFT's layers rebuild the face or react, so their saturation is unsure, and a real face may go on reacting.", "rev-vdW-DF2": 0.0, "r²SCAN+rVV10": 0.0, "optB88-vdW": 0.0, "RPBE": 0.0}, {"member": "H2", "note": "The precursor's carbon has no sink in the model's main runs, so any that stays shuts the face, and limits the growth by assumption. A lack of deposition by the precursor alone, or a window's upper end, is therefore no sign that it's stable. In the other limit, if its carbon can also become graphite with no barrier, which may be too easy, the precursor alone first goes on depositing at 125 °C in rev-vdW-DF2. Only bare C atoms and chains become graphite, so any other fragments can jam the face, and delay that by over 100 K.", "rev-vdW-DF2": 0.0, "r²SCAN+rVV10": 0.0, "optB88-vdW": 0.0, "RPBE": 0.0}, {"member": "H2O", "note": "The precursor's carbon has no sink in the model's main runs, so any that stays shuts the face, and limits the growth by assumption. A lack of deposition by the precursor alone, or a window's upper end, is therefore no sign that it's stable. In the other limit, if its carbon can also become graphite with no barrier, which may be too easy, the precursor alone first goes on depositing at 125 °C in rev-vdW-DF2. Only bare C atoms and chains become graphite, so any other fragments can jam the face, and delay that by over 100 K. Near or below the simulated amounts of O*, DFT's layers rebuild the face or react, so their saturation is unsure, and a real face may go on reacting.", "rev-vdW-DF2": 0.0, "r²SCAN+rVV10": 0.0, "optB88-vdW": 0.0, "RPBE": 0.0}, {"member": "H2O2", "note": "The precursor's carbon has no sink in the model's main runs, so any that stays shuts the face, and limits the growth by assumption. A lack of deposition by the precursor alone, or a window's upper end, is therefore no sign that it's stable. In the other limit, if its carbon can also become graphite with no barrier, which may be too easy, the precursor alone first goes on depositing at 125 °C in rev-vdW-DF2. Only bare C atoms and chains become graphite, so any other fragments can jam the face, and delay that by over 100 K. Near or below the simulated amounts of O*, DFT's layers rebuild the face or react, so their saturation is unsure, and a real face may go on reacting.", "rev-vdW-DF2": 0.0, "r²SCAN+rVV10": 0.0, "optB88-vdW": 0.0, "RPBE": 0.0}, {"member": "HCHO", "note": "The precursor's carbon has no sink in the model's main runs, so any that stays shuts the face, and limits the growth by assumption. A lack of deposition by the precursor alone, or a window's upper end, is therefore no sign that it's stable. In the other limit, if its carbon can also become graphite with no barrier, which may be too easy, the precursor alone first goes on depositing at 125 °C in rev-vdW-DF2. Only bare C atoms and chains become graphite, so any other fragments can jam the face, and delay that by over 100 K. In rev-vdW-DF2, r²SCAN+rVV10 and optB88-vdW the equations couldn't be integrated at some temperatures up to 400 °C, which count as giving no growth. Near or below the simulated amounts of O*, DFT's layers rebuild the face or react, so their saturation is unsure, and a real face may go on reacting.", "rev-vdW-DF2": 0.0, "r²SCAN+rVV10": 0.0, "optB88-vdW": 0.0, "RPBE": 0.0}, {"member": "HCOOH", "note": "The precursor's carbon has no sink in the model's main runs, so any that stays shuts the face, and limits the growth by assumption. A lack of deposition by the precursor alone, or a window's upper end, is therefore no sign that it's stable. In the other limit, if its carbon can also become graphite with no barrier, which may be too easy, the precursor alone first goes on depositing at 125 °C in rev-vdW-DF2. Only bare C atoms and chains become graphite, so any other fragments can jam the face, and delay that by over 100 K. Near or below the simulated amounts of O*, DFT's layers rebuild the face or react, so their saturation is unsure, and a real face may go on reacting.", "rev-vdW-DF2": 0.0, "r²SCAN+rVV10": 0.0, "optB88-vdW": 0.0, "RPBE": 0.0}, {"member": "HI and then H2", "note": "The precursor's carbon has no sink in the model's main runs, so any that stays shuts the face, and limits the growth by assumption. A lack of deposition by the precursor alone, or a window's upper end, is therefore no sign that it's stable. In the other limit, if its carbon can also become graphite with no barrier, which may be too easy, the precursor alone first goes on depositing at 125 °C in rev-vdW-DF2. Only bare C atoms and chains become graphite, so any other fragments can jam the face, and delay that by over 100 K.", "rev-vdW-DF2": 0.0, "r²SCAN+rVV10": 0.0, "optB88-vdW": 0.0, "RPBE": 0.0}, {"member": "N2H4", "note": "The precursor's carbon has no sink in the model's main runs, so any that stays shuts the face, and limits the growth by assumption. A lack of deposition by the precursor alone, or a window's upper end, is therefore no sign that it's stable. In the other limit, if its carbon can also become graphite with no barrier, which may be too easy, the precursor alone first goes on depositing at 125 °C in rev-vdW-DF2. Only bare C atoms and chains become graphite, so any other fragments can jam the face, and delay that by over 100 K. Near or below the simulated amounts of NH*, N* and O*, DFT's layers rebuild the face or react, so their saturation is unsure, and a real face may go on reacting.", "rev-vdW-DF2": 0.0, "r²SCAN+rVV10": 0.0, "optB88-vdW": 0.0, "RPBE": 0.0}, {"member": "N2O", "note": "The precursor's carbon has no sink in the model's main runs, so any that stays shuts the face, and limits the growth by assumption. A lack of deposition by the precursor alone, or a window's upper end, is therefore no sign that it's stable. In the other limit, if its carbon can also become graphite with no barrier, which may be too easy, the precursor alone first goes on depositing at 125 °C in rev-vdW-DF2. Only bare C atoms and chains become graphite, so any other fragments can jam the face, and delay that by over 100 K. Near or below the simulated amounts of O*, DFT's layers rebuild the face or react, so their saturation is unsure, and a real face may go on reacting.", "rev-vdW-DF2": 0.0, "r²SCAN+rVV10": 0.0, "optB88-vdW": 0.0, "RPBE": 0.0}, {"member": "NH3", "note": "The precursor's carbon has no sink in the model's main runs, so any that stays shuts the face, and limits the growth by assumption. A lack of deposition by the precursor alone, or a window's upper end, is therefore no sign that it's stable. In the other limit, if its carbon can also become graphite with no barrier, which may be too easy, the precursor alone first goes on depositing at 125 °C in rev-vdW-DF2. Only bare C atoms and chains become graphite, so any other fragments can jam the face, and delay that by over 100 K. Near or below the simulated amounts of O*, DFT's layers rebuild the face or react, so their saturation is unsure, and a real face may go on reacting.", "rev-vdW-DF2": 0.0, "r²SCAN+rVV10": 0.0, "optB88-vdW": 0.0, "RPBE": 0.0}, {"member": "NH3 and then H2", "note": "The precursor's carbon has no sink in the model's main runs, so any that stays shuts the face, and limits the growth by assumption. A lack of deposition by the precursor alone, or a window's upper end, is therefore no sign that it's stable. In the other limit, if its carbon can also become graphite with no barrier, which may be too easy, the precursor alone first goes on depositing at 125 °C in rev-vdW-DF2. Only bare C atoms and chains become graphite, so any other fragments can jam the face, and delay that by over 100 K. Near or below the simulated amounts of O*, DFT's layers rebuild the face or react, so their saturation is unsure, and a real face may go on reacting.", "rev-vdW-DF2": 0.0, "r²SCAN+rVV10": 0.0, "optB88-vdW": 0.0, "RPBE": 0.0}, {"member": "O2", "note": "With O2 or O3 alone, all 12 checked published processes of Co, Cu, Ni and W gave oxides, which can't grow in these cycles, so the growth of metallic Mo is probably false. The precursor's carbon has no sink in the model's main runs, so any that stays shuts the face, and limits the growth by assumption. A lack of deposition by the precursor alone, or a window's upper end, is therefore no sign that it's stable. In the other limit, if its carbon can also become graphite with no barrier, which may be too easy, the precursor alone first goes on depositing at 125 °C in rev-vdW-DF2. Only bare C atoms and chains become graphite, so any other fragments can jam the face, and delay that by over 100 K. Near or below the simulated amounts of O*, DFT's layers rebuild the face or react, so their saturation is unsure, and a real face may go on reacting.", "rev-vdW-DF2": 0.0, "r²SCAN+rVV10": 0.0, "optB88-vdW": 0.0, "RPBE": 0.0}, {"member": "O2 and then CH3OH", "note": "With shared crowding, 0 K. At 125 °C rev-vdW-DF2 favours solid C after Mo(CO)6, by 0.61 eV an atom; and MoO2 after O2, by 1.74 eV an atom; and MoC after CH3OH, by 0.22 eV an atom. The model keeps such atoms on top, for another dose to remove, so a real film may be less pure, or that solid. The precursor's carbon has no sink in the model's main runs, so any that stays shuts the face, and limits the growth by assumption. A lack of deposition by the precursor alone, or a window's upper end, is therefore no sign that it's stable. In the other limit, if its carbon can also become graphite with no barrier, which may be too easy, the precursor alone first goes on depositing at 125 °C in rev-vdW-DF2. Only bare C atoms and chains become graphite, so any other fragments can jam the face, and delay that by over 100 K. Near or below the simulated amounts of O*, DFT's layers rebuild the face or react, so their saturation is unsure, and a real face may go on reacting.", "rev-vdW-DF2": 50.0, "r²SCAN+rVV10": 0.0, "optB88-vdW": 0.0, "RPBE": 0.0}, {"member": "O2 and then H2", "note": "The precursor's carbon has no sink in the model's main runs, so any that stays shuts the face, and limits the growth by assumption. A lack of deposition by the precursor alone, or a window's upper end, is therefore no sign that it's stable. In the other limit, if its carbon can also become graphite with no barrier, which may be too easy, the precursor alone first goes on depositing at 125 °C in rev-vdW-DF2. Only bare C atoms and chains become graphite, so any other fragments can jam the face, and delay that by over 100 K. Near or below the simulated amounts of O*, DFT's layers rebuild the face or react, so their saturation is unsure, and a real face may go on reacting.", "rev-vdW-DF2": 0.0, "r²SCAN+rVV10": 0.0, "optB88-vdW": 0.0, "RPBE": 0.0}, {"member": "O2 and then NH3", "note": "The precursor's carbon has no sink in the model's main runs, so any that stays shuts the face, and limits the growth by assumption. A lack of deposition by the precursor alone, or a window's upper end, is therefore no sign that it's stable. In the other limit, if its carbon can also become graphite with no barrier, which may be too easy, the precursor alone first goes on depositing at 125 °C in rev-vdW-DF2. Only bare C atoms and chains become graphite, so any other fragments can jam the face, and delay that by over 100 K. Near or below the simulated amounts of O*, DFT's layers rebuild the face or react, so their saturation is unsure, and a real face may go on reacting.", "rev-vdW-DF2": 0.0, "r²SCAN+rVV10": 0.0, "optB88-vdW": 0.0, "RPBE": 0.0}, {"member": "O3", "note": "With O2 or O3 alone, all 12 checked published processes of Co, Cu, Ni and W gave oxides, which can't grow in these cycles, so the growth of metallic Mo is probably false. The precursor's carbon has no sink in the model's main runs, so any that stays shuts the face, and limits the growth by assumption. A lack of deposition by the precursor alone, or a window's upper end, is therefore no sign that it's stable. In the other limit, if its carbon can also become graphite with no barrier, which may be too easy, the precursor alone first goes on depositing at 125 °C in rev-vdW-DF2. Only bare C atoms and chains become graphite, so any other fragments can jam the face, and delay that by over 100 K. Near or below the simulated amounts of O*, DFT's layers rebuild the face or react, so their saturation is unsure, and a real face may go on reacting.", "rev-vdW-DF2": 0.0, "r²SCAN+rVV10": 0.0, "optB88-vdW": 0.0, "RPBE": 0.0}, {"member": "O3 and then H2", "note": "The precursor's carbon has no sink in the model's main runs, so any that stays shuts the face, and limits the growth by assumption. A lack of deposition by the precursor alone, or a window's upper end, is therefore no sign that it's stable. In the other limit, if its carbon can also become graphite with no barrier, which may be too easy, the precursor alone first goes on depositing at 125 °C in rev-vdW-DF2. Only bare C atoms and chains become graphite, so any other fragments can jam the face, and delay that by over 100 K. Near or below the simulated amounts of O*, DFT's layers rebuild the face or react, so their saturation is unsure, and a real face may go on reacting.", "rev-vdW-DF2": 0.0, "r²SCAN+rVV10": 0.0, "optB88-vdW": 0.0, "RPBE": 0.0}, {"member": "chd", "note": "The precursor's carbon has no sink in the model's main runs, so any that stays shuts the face, and limits the growth by assumption. A lack of deposition by the precursor alone, or a window's upper end, is therefore no sign that it's stable. In the other limit, if its carbon can also become graphite with no barrier, which may be too easy, the precursor alone first goes on depositing at 125 °C in rev-vdW-DF2. Only bare C atoms and chains become graphite, so any other fragments can jam the face, and delay that by over 100 K. At 300 °C in rev-vdW-DF2; 350 °C in r²SCAN+rVV10, where no growth is given, Mo starts to deposit within 200 more cycles, though perhaps not as the pure film. A functional was run so long at one temperature at most, so growth may start late at others too.", "rev-vdW-DF2": 0.0, "r²SCAN+rVV10": 0.0, "optB88-vdW": 0.0, "RPBE": 0.0}], "agreement": {"margin": 25.0, "all methods but RPBE": {"on_each_member's_sign": {"agree": 0, "disagree": 0, "too_close_to_tell": 23}, "on_each_pair's_order": {"agree": 0, "disagree": 0, "too_close_to_tell": 253}}, "all methods": {"on_each_member's_sign": {"agree": 0, "disagree": 0, "too_close_to_tell": 23}, "on_each_pair's_order": {"agree": 0, "disagree": 0, "too_close_to_tell": 253}}, "r²SCAN+rVV10 against rev-vdW-DF2": {"on_each_member's_sign": {"agree": 0, "disagree": 0, "too_close_to_tell": 23}, "on_each_pair's_order": {"agree": 0, "disagree": 0, "too_close_to_tell": 253}, "mean_difference": -2.17, "mean_absolute_difference_as_percent_of_the_mean_size": null, "mean_absolute_difference_in_changes_between_members_as_percent_of_their_mean_size": null}, "optB88-vdW against rev-vdW-DF2": {"on_each_member's_sign": {"agree": 0, "disagree": 0, "too_close_to_tell": 23}, "on_each_pair's_order": {"agree": 0, "disagree": 0, "too_close_to_tell": 253}, "mean_difference": -2.17, "mean_absolute_difference_as_percent_of_the_mean_size": null, "mean_absolute_difference_in_changes_between_members_as_percent_of_their_mean_size": null}, "RPBE against rev-vdW-DF2": {"on_each_member's_sign": {"agree": 0, "disagree": 0, "too_close_to_tell": 23}, "on_each_pair's_order": {"agree": 0, "disagree": 0, "too_close_to_tell": 253}, "mean_difference": -2.17, "mean_absolute_difference_as_percent_of_the_mean_size": null, "mean_absolute_difference_in_changes_between_members_as_percent_of_their_mean_size": null}}}]}